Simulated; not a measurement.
{"series": "Adsorption of C4F6 on rutile TiO₂(110)", "what_changes": "how the surface is ended", "about": "These values are gathered from the members' own records, and the series may have further members that aren't given here. A pair of members is compared in the methods that have both. The methods disagree on it if two put it in opposite orders, each by more than any stated margin, and it's otherwise too close to tell if one is within that margin. Signs are counted likewise. A percentage is null where the mean size is within the margin. Agreement between methods doesn't show that they're right.", "quantities": [{"quantity": "adsorption energy, in eV", "methods_and_checks": ["Plane-wave PAW DFT, with one adsorbate in a periodic slab's cell. A learned potential proposed the poses, r²SCAN+rVV10 relaxed the best, and the other functionals took its lowest structure, which they relaxed again on metals and left as it was elsewhere, so another form may be lower in them. Each value is for the lowest structure found in which the adsorbate stays whole, counted from the clean slab and the free adsorbate, and is negative for binding. A member that reacted in every start, or in effect in its lowest structure, is missing. Reactions weren't searched for and no barrier was calculated, so a member with no remark on a lower product may be only metastable too. Members can also differ in their cell, as each one's coverage shows, and unlike surfaces in their slab's thickness and in how fully they're ended."], "members": [{"member": "bare rutile TiO₂(110)", "note": "0.9 per nm²; C bonded to the surface's O at 1.35 Å; this state may have a partly filled band, so its energy may depend more than usual on the coverage; its class is unchecked against measurements; its own record has a doubt", "r²SCAN+rVV10": -1.59, "rev-vdW-DF2": -1.24, "RPBE-D3": -0.65, "HSE06-D3": -0.86}, {"member": "chlorinated rutile TiO₂(110), with 2.6 terminal Cl and 2.6 bridging Cl per nm²", "note": "0.9 per nm²; F bonded to the surface's Ti at 2.29 Å; its class is unchecked against measurements", "r²SCAN+rVV10": -1.08, "rev-vdW-DF2": -0.74, "RPBE-D3": -0.43, "HSE06-D3": -0.88, "ωB97M-V": -1.11}, {"member": "fluorinated rutile TiO₂(110), with 5.2 terminal F and 5.2 bridging F per nm²", "note": "0.9 per nm²; no bond to the surface; counted from a metastable form of the clean slab; this state may have a partly filled band, so its energy may depend more than usual on the coverage; its class is unchecked against measurements; its own record has a doubt", "r²SCAN+rVV10": -0.55, "rev-vdW-DF2": -0.39, "RPBE-D3": -0.32, "HSE06-D3": -0.28}], "agreement": {"margin": 0.05, "all methods": {"on_each_member's_sign": {"agree": 3, "disagree": 0}, "on_each_pair's_order": {"agree": 2, "disagree": 0, "too_close_to_tell": 1}}, "rev-vdW-DF2 against r²SCAN+rVV10": {"on_each_member's_sign": {"agree": 3, "disagree": 0}, "on_each_pair's_order": {"agree": 3, "disagree": 0}, "mean_difference": 0.283, "mean_absolute_difference_as_percent_of_the_mean_size": 26.4, "mean_absolute_difference_in_changes_between_members_as_percent_of_their_mean_size": 18.3}, "RPBE-D3 against r²SCAN+rVV10": {"on_each_member's_sign": {"agree": 3, "disagree": 0}, "on_each_pair's_order": {"agree": 3, "disagree": 0}, "mean_difference": 0.607, "mean_absolute_difference_as_percent_of_the_mean_size": 56.5, "mean_absolute_difference_in_changes_between_members_as_percent_of_their_mean_size": 68.3}, "HSE06-D3 against r²SCAN+rVV10": {"on_each_member's_sign": {"agree": 3, "disagree": 0}, "on_each_pair's_order": {"agree": 2, "disagree": 0, "too_close_to_tell": 1}, "mean_difference": 0.4, "mean_absolute_difference_as_percent_of_the_mean_size": 37.3, "mean_absolute_difference_in_changes_between_members_as_percent_of_their_mean_size": 51.0}}}]}